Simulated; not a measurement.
{"material": "P2₁3 PdGa(100) on C2/c LaNbO₄(110)", "family": "metals on semiconductors and insulators", "design": {"substrate": "LaNbO4", "film": "PdGa", "fit": 1}, "method": "One abrupt interface between two stoichiometric slabs in vacuum, at 0 K, with the film strained to the substrate. Indices are on the axes of each space group's standard setting. Each crystal was relaxed beforehand in r²SCAN+rVV10 in VASP. The learned potential PET-MAD ranked its faces and endings, and with D3 chose the arrangement, and but for magnetic metals and some other magnets set the film's thinning and inner displacements and each slab's far face, which DFT holds as they are. r²SCAN+rVV10 in our DFT code (PAW, 480 eV, dipole correction) relaxed up to 6 Å on each side of the interface, and the same atoms of each slab alone, for up to three pairs of endings. The values are those of the pair with the highest work of separation less the cost of its two cuts, which is the potential's less what the bare slabs gain in DFT. Band edges are those of the unstrained bulk crystals in HSE06, plus any spin–orbit shift from r²SCAN in VASP, lined up by the atoms' potentials in each slab's middle, and followed to the interface along any field there.", "check_against_measurements": {"summary": "The barriers were compared with published measurements on 249 pairs, whatever face was measured and with a pair's two barriers related by its measured gap, and were 0.45 eV off for electrons and 0.53 for holes (root mean square), with the largest misses on wide gaps. Their differences between two substrates under one metal beat predicting none, though for electrons only narrowly without the gaps of over 5 eV, but those between two metals on one substrate didn't: they were 0.44 eV off against 0.38, though 70% of those measured at 0.2 eV or more had the right sign. The works were compared with those of 62 pairs, mostly from liquid drops on ceramics or glass and then raised by 28% (the median by which the solid metals' calculated surface energies exceed their liquids' measured surface tensions), and were 0.76 J/m² too high on average, most of all on nitrides, SiC and diamond, and their differences were worse than predicting none (1.04 against 0.54 J/m²). The dipole is unchecked. Where two metals' barriers were calculated to differ by 0.65 eV or more, the measured difference was typically a third of that, so a ranking of metals is the calculation's, and may not hold in real contacts. The 25 electron barriers that were calculated at 0.6 eV or less, with 1.5 eV or more for holes, were 0.5 eV too low on average. About a fifth of the library was added after this comparison: most of its magnets, ordered alloys and semimetals, every crystal of over 24 atoms, and those with Pr, Nd or a noble gas. Eleven electron barriers with those metals, seven of them Cr's, were then 0.77 eV off, or 0.43 without Cr on BN, which was 2.2 eV too low. Three more were stopped unfinished.", "properties": {"electron barrier": {"bar": "missed, with an error in a change of substrate of 0.63 eV, against a bar of 0.40 and 1.31 for predicting no change", "least_change_taken_as_resolved": "0.65 eV"}, "hole barrier": {"bar": "missed, with an error in a change of substrate of 0.80 eV, against a bar of 0.40 and 1.71 for predicting no change", "least_change_taken_as_resolved": "0.8 eV"}}, "failed": {"a barrier's change between two metals on one substrate": "an error of 0.44 eV, against a bar of 0.40 and 0.38 for predicting no change", "work of separation": "an error in a change of 1.04 J/m², against a bar of 0.45 and 0.54 for predicting no change"}}, "known_limit": "Against measurements of liquid metals on crystals with a gap, this method's works of separation did worse than predicting no change. They are those of ideal, clean faces, and can be many times the measured ones, above all on diamond, SiC and nitrides. Our DFT code often warns that a k-mesh, which is shifted off Γ, lacks the crystal's symmetry. For 107 bulk crystals with that warning, the HSE06 gaps were within 0.1 eV of VASP's. Its effect on the slabs is untested.", "warnings": ["Nothing tests how far the two crystals would react in time, or whether this interface could be grown. Other faces, endings or oxygen contents can give very different values."], "substrate": {"formula": "LaNbO4", "space_group": "C2/c", "lattice_lengths_A": [7.321, 11.467, 5.193], "face": "(110)", "cells_in_the_ending": 1, "outer_planes_before_relaxing": "LaO, O at 0.5 Å, O at 0.8 Å, NbO at 1.4 Å", "on_the_relaxed_bare_face": "each element's outermost atom lies at a depth of 0.0 Å for O, 0.3 Å for La and 1.3 Å for Nb", "hse06_gap_eV": 5.26, "r2scan_rvv10_gap_without_spin_orbit_coupling_eV": 4.21, "spin_orbit_coupling_included": true, "bare_ionisation_energy_eV": 5.93, "bare_electron_affinity_eV": 0.67}, "film": {"formula": "PdGa", "space_group": "P2_13", "lattice_lengths_A": [4.889, 4.889, 4.889], "face": "(100)", "cells_in_the_ending": 1, "outer_planes_before_relaxing": "PdGa, PdGa at 1.0 Å, PdGa at 2.5 Å", "on_the_relaxed_bare_face": "each element's outermost atom lies at a depth of 0.0 Å for Ga and 0.0 Å for Pd", "note": "The lattice lengths are the unstrained crystal's, and the bare levels the strained film's.", "bare_work_function_eV": 4.64}, "fit": "4 cells of PdGa(100) on 3 of LaNbO₄(110), with [011] along [1-12], in 99.2 Å² and 224 atoms; the film is strained by +4.7% and −0.9% in the plane and −1.5% along its normal", "values": {"electron_barrier_eV": 2.24, "hole_barrier_eV": 3.02, "work_of_separation_J_per_m2": 0.8, "shortest_distance_across_A": 1.95, "interface_dipole_eV": 1.73}, "standard_errors": {}, "definitions": {"electron_barrier_eV": "The substrate's conduction edge less the Fermi level.", "hole_barrier_eV": "The Fermi level less the substrate's valence edge.", "work_of_separation_J_per_m2": "The energy to part the interface into two relaxed slabs, with the film still strained.", "shortest_distance_across_A": "The shortest distance between an atom of the substrate and one of the film.", "interface_dipole_eV": "How far joining raises the film's levels against the substrate's, from where a common vacuum level puts them."}, "search": ["the learned potential PET-MAD, with D3's dispersion, relaxed 32 placings, and has a work of separation of 0.87 J/m² for this one", "LaNbO₄ ends, before relaxing and in one cell of its face, in LaO, O at 0.5 Å, O at 0.8 Å, NbO at 1.4 Å", "PdGa ends, before relaxing and in one cell of its face, in PdGa, PdGa at 1.0 Å, PdGa at 2.5 Å", "PdGa is chiral, and the search may have laid it in either hand"], "other_endings": [], "bonding": "shortest distance across 1.95 Å (Ga–O, the film's atom first); contacts within 1.17 times their covalent radii and 0.7 Å of both atoms' shortest: Ga–O 2.0 per nm² at 1.95–1.96 Å, Pd–La 3.0 per nm² at 2.80–3.25 Å, Ga–La 3.0 per nm² at 3.32–3.59 Å", "structure": {"cell_A": [[2.8, 6.368, 0.0], [-12.777, 6.368, 0.0], [0.0, 0.0, 44.8]], "symbols": "La O O O Nb O O Nb O O O La La O O O Nb O O Nb O O O La La O O O Nb O O Nb O O O La La O O O Nb O O Nb O O O La La O O O Nb O O Nb O O O La La O O O Nb O O Nb O O O La La O O O Nb O O Nb O O O La La O O O Nb O O Nb O O O La La O O O Nb O O Nb O O O La La O O O Nb O O Nb O O O La La O O O Nb O O Nb O O O La La O O O Nb O O Nb O O O La Pd Ga Ga Pd Pd Ga Ga Pd Pd Ga Ga Pd Pd Ga Ga Pd Pd Ga Ga Pd Pd Ga Ga Pd Pd Ga Ga Pd Pd Ga Ga Pd Pd Ga Ga Pd Pd Ga Ga Pd Pd Ga Ga Pd Pd Ga Ga Pd Pd Ga Ga Pd Pd Ga Ga Pd Pd Ga Ga Pd Pd Ga Ga Pd Pd Ga Ga Pd Pd Ga Ga Pd Pd Ga Ga Pd Pd Ga Ga Pd", "substrate_atoms": 144, "positions_from_the_learned_potential_A": [[-7.44, 10.89, 7.09], [-3.48, 6.42, 6.76], [-6.6, 8.71, 7.4], [-3.94, 9.36, 7.69], [-7.71, 7.32, 8.03], [-11.56, 6.0, 8.34], [-9.06, 4.52, 9.0], [-5.04, 9.45, 9.21], [-3.58, 7.5, 9.61], [-6.11, 8.2, 10.16], [-6.66, 3.81, 10.44], [-10.47, 5.91, 10.56], [-7.86, 8.57, 11.84], [-6.44, 10.64, 11.92], [-12.12, 6.26, 12.35], [-4.34, 6.93, 12.67], [-8.07, 4.96, 13.17], [-6.89, 3.55, 13.41], [-6.65, 8.51, 13.96], [-5.47, 7.1, 14.2], [-9.2, 5.13, 14.7], [-9.0, 12.16, 15.03], [-4.29, 7.79, 15.46], [-8.07, 9.85, 15.53], [-8.27, 6.16, 16.83], [-6.85, 8.23, 16.9], [-7.34, 3.85, 17.33], [-7.14, 10.89, 17.66], [-5.67, 8.92, 18.16], [-4.5, 7.5, 18.4], [-9.45, 12.47, 18.95], [-8.27, 11.05, 19.19], [-6.81, 9.08, 19.69], [-4.21, 9.75, 20.02], [-9.89, 5.38, 20.45], [-3.29, 7.43, 20.54], [-5.87, 10.16, 21.83], [-9.68, 12.15, 21.86], [-5.1, 7.83, 22.13], [-7.64, 8.66, 22.7], [-6.07, 6.58, 23.14], [-10.07, 5.18, 23.42], [-4.76, 10.04, 24.04], [-3.46, 8.67, 24.26], [-7.31, 6.86, 24.58], [-4.61, 7.25, 24.79], [-7.65, 9.67, 25.66], [-8.81, 5.25, 25.4], [0.15, 4.52, 7.09], [-8.67, 6.42, 6.76], [0.99, 2.34, 7.4], [-9.13, 9.36, 7.69], [-0.12, 0.95, 8.03], [-1.18, 6.0, 8.34], [1.33, 4.52, 9.0], [-10.23, 9.45, 9.21], [-8.77, 7.5, 9.61], [-11.3, 8.2, 10.16], [-9.05, 10.18, 10.44], [-0.08, 5.91, 10.56], [-0.28, 2.21, 11.84], [1.14, 4.27, 11.92], [-1.74, 6.26, 12.35], [-9.53, 6.93, 12.67], [-10.46, 11.33, 13.17], [-9.28, 9.92, 13.41], [0.94, 2.14, 13.96], [-10.66, 7.1, 14.2], [1.18, 5.13, 14.7], [-1.41, 5.79, 15.03], [-9.49, 7.79, 15.46], [-0.48, 3.48, 15.53], [2.11, 6.16, 16.83], [0.73, 1.86, 16.9], [-9.73, 10.22, 17.33], [0.45, 4.52, 17.66], [-10.87, 8.92, 18.16], [-9.69, 7.5, 18.4], [-1.86, 6.1, 18.95], [-0.69, 4.69, 19.19], [0.78, 2.71, 19.69], [-9.41, 9.75, 20.02], [0.49, 5.38, 20.45], [-8.47, 7.46, 20.55], [-11.06, 10.08, 21.82], [-2.1, 5.78, 21.91], [-10.2, 7.81, 22.29], [0.02, 2.07, 22.69], [-11.33, 6.52, 23.12], [0.27, 4.98, 23.4], [-9.92, 10.02, 24.01], [-8.61, 8.69, 24.34], [-12.45, 6.63, 24.62], [-9.77, 7.45, 25.17], [-0.02, 2.85, 25.7], [1.54, 5.03, 25.39], [-5.04, 4.52, 7.09], [1.71, 6.42, 6.76], [-4.2, 2.34, 7.4], [-1.54, 2.99, 7.69], [-2.51, 7.32, 8.03], [-6.37, 6.0, 8.34], [-3.86, 4.52, 9.0], [-2.65, 3.08, 9.21], [-1.18, 1.13, 9.61], [-0.92, 8.2, 10.16], [-1.47, 3.81, 10.44], [-5.28, 5.91, 10.56], [-2.67, 8.57, 11.84], [-4.05, 4.27, 11.92], [-6.93, 6.26, 12.35], [0.86, 6.93, 12.67], [-2.87, 4.96, 13.17], [-1.7, 3.55, 13.41], [-4.25, 2.14, 13.96], [-0.28, 7.1, 14.2], [-4.01, 5.13, 14.7], [-6.6, 5.79, 15.03], [-1.9, 1.42, 15.46], [-5.67, 3.48, 15.53], [-3.08, 6.16, 16.83], [-1.66, 8.23, 16.9], [-2.15, 3.85, 17.33], [-4.74, 4.52, 17.66], [-3.28, 2.55, 18.16], [-2.11, 1.14, 18.4], [-7.06, 6.1, 18.95], [-5.88, 4.69, 19.19], [-4.42, 2.71, 19.69], [-1.82, 3.38, 20.02], [-4.7, 5.38, 20.45], [-0.91, 1.06, 20.52], [-3.5, 3.71, 21.8], [-7.31, 5.87, 21.93], [-2.62, 1.41, 22.25], [-2.44, 8.52, 22.65], [-0.89, 6.45, 23.16], [-4.97, 5.07, 23.3], [-2.28, 3.58, 24.02], [-1.08, 2.17, 24.27], [-2.03, 6.62, 24.61], [0.59, 7.2, 24.88], [-5.16, 3.05, 25.48], [-3.71, 5.05, 25.28], [-7.18, 7.37, 37.98], [-4.62, 7.29, 38.04], [-6.18, 4.99, 37.44], [-3.58, 4.89, 37.2], [-3.52, 7.54, 35.71], [-6.18, 7.72, 35.7], [-2.68, 5.24, 34.86], [-5.29, 5.38, 34.79], [-7.16, 7.47, 33.4], [-4.47, 7.35, 33.33], [-6.23, 5.04, 32.51], [-3.6, 4.87, 32.47], [-3.52, 7.6, 31.0], [-6.21, 7.71, 30.93], [-2.54, 5.24, 30.26], [-5.3, 5.42, 30.15], [-7.16, 7.46, 28.61], [-4.48, 7.37, 28.41], [-6.31, 5.05, 27.85], [-3.6, 4.96, 28.01], [-0.8, 4.18, 37.98], [1.77, 4.11, 38.04], [0.21, 1.8, 37.44], [-9.97, 8.07, 37.2], [-9.91, 10.72, 35.71], [0.21, 4.53, 35.7], [-9.07, 8.42, 34.86], [-11.68, 8.56, 34.79], [-0.77, 4.28, 33.4], [-10.86, 10.53, 33.33], [0.22, 1.86, 32.45], [-9.98, 8.03, 32.39], [-9.91, 10.74, 30.97], [0.24, 4.5, 30.93], [-9.13, 8.36, 29.99], [-11.7, 8.56, 29.95], [-0.73, 4.34, 28.59], [-10.86, 10.49, 28.48], [0.15, 1.85, 27.4], [-10.03, 8.02, 27.6], [-2.59, 8.96, 37.98], [-2.82, 2.51, 38.04], [-1.59, 6.58, 37.44], [1.01, 6.48, 37.2], [-1.72, 2.76, 35.71], [-4.39, 2.94, 35.7], [-0.89, 0.46, 34.86], [-0.7, 6.97, 34.79], [-5.36, 2.69, 33.4], [-2.68, 2.57, 33.33], [-1.61, 6.66, 32.5], [1.02, 6.45, 32.44], [-1.69, 2.8, 31.0], [-4.36, 2.95, 30.94], [-0.8, 0.42, 30.13], [-0.66, 7.04, 30.14], [-5.3, 2.7, 28.63], [-2.63, 2.6, 28.4], [-1.67, 6.67, 27.81], [0.99, 6.61, 27.86], [-8.98, 12.14, 37.98], [-9.21, 5.7, 38.04], [-7.98, 9.76, 37.44], [-5.38, 9.66, 37.2], [-8.11, 5.94, 35.71], [-10.78, 6.12, 35.7], [-7.28, 3.65, 34.86], [-7.09, 10.16, 34.79], [-11.75, 5.87, 33.4], [-9.07, 5.76, 33.33], [-8.01, 9.8, 32.47], [-5.41, 9.63, 32.43], [-8.13, 5.97, 30.99], [-10.81, 6.09, 30.89], [-7.22, 3.62, 30.15], [-7.15, 10.13, 30.04], [-8.97, 12.19, 28.47], [-9.13, 5.76, 28.55], [-8.11, 9.72, 27.58], [-5.4, 9.7, 27.87]], "relaxed_positions_A": [[-7.44, 10.89, 7.09], [-3.48, 6.42, 6.76], [-6.6, 8.71, 7.4], [-3.94, 9.36, 7.69], [-7.71, 7.32, 8.03], [-11.56, 6.0, 8.34], [-9.06, 4.52, 9.0], [-5.04, 9.45, 9.21], [-3.58, 7.5, 9.61], [-6.11, 8.2, 10.16], [-6.66, 3.81, 10.44], [-10.47, 5.91, 10.56], [-7.86, 8.57, 11.84], [-6.44, 10.64, 11.92], [-12.12, 6.26, 12.35], [-4.34, 6.93, 12.67], [-8.07, 4.96, 13.17], [-6.89, 3.55, 13.41], [-6.65, 8.51, 13.96], [-5.47, 7.1, 14.2], [-9.2, 5.13, 14.7], [-9.0, 12.16, 15.03], [-4.29, 7.79, 15.46], [-8.07, 9.85, 15.53], [-8.27, 6.16, 16.83], [-6.85, 8.23, 16.9], [-7.34, 3.85, 17.33], [-7.14, 10.89, 17.66], [-5.67, 8.92, 18.16], [-4.5, 7.5, 18.4], [-9.45, 12.47, 18.95], [-8.27, 11.05, 19.19], [-6.81, 9.08, 19.69], [-4.21, 9.75, 20.02], [-9.89, 5.38, 20.45], [-3.29, 7.43, 20.53], [-5.86, 10.15, 21.82], [-9.67, 12.16, 21.88], [-5.06, 7.83, 22.17], [-7.61, 8.63, 22.71], [-6.07, 6.59, 23.16], [-10.11, 5.15, 23.41], [-4.75, 10.03, 24.04], [-3.46, 8.65, 24.27], [-7.29, 6.86, 24.62], [-4.63, 7.25, 24.82], [-7.7, 9.66, 25.68], [-8.83, 5.23, 25.35], [0.15, 4.52, 7.09], [-8.67, 6.42, 6.76], [0.99, 2.34, 7.4], [-9.13, 9.36, 7.69], [-0.12, 0.95, 8.03], [-1.18, 6.0, 8.34], [1.33, 4.52, 9.0], [-10.23, 9.45, 9.21], [-8.77, 7.5, 9.61], [-11.3, 8.2, 10.16], [-9.05, 10.18, 10.44], [-0.08, 5.91, 10.56], [-0.28, 2.21, 11.84], [1.14, 4.27, 11.92], [-1.74, 6.26, 12.35], [-9.53, 6.93, 12.67], [-10.46, 11.33, 13.17], [-9.28, 9.92, 13.41], [0.94, 2.14, 13.96], [-10.66, 7.1, 14.2], [1.18, 5.13, 14.7], [-1.41, 5.79, 15.03], [-9.49, 7.79, 15.46], [-0.48, 3.48, 15.53], [2.11, 6.16, 16.83], [0.73, 1.86, 16.9], [-9.73, 10.22, 17.33], [0.45, 4.52, 17.66], [-10.87, 8.92, 18.16], [-9.69, 7.5, 18.4], [-1.86, 6.1, 18.95], [-0.69, 4.69, 19.19], [0.78, 2.71, 19.69], [-9.41, 9.75, 20.02], [0.49, 5.38, 20.45], [-8.47, 7.46, 20.54], [-11.06, 10.09, 21.81], [-2.1, 5.79, 21.93], [-10.18, 7.81, 22.3], [0.04, 2.07, 22.72], [-11.33, 6.54, 23.13], [0.23, 4.99, 23.41], [-9.93, 10.02, 24.01], [-8.62, 8.68, 24.32], [-12.47, 6.63, 24.63], [-9.8, 7.42, 25.08], [-0.05, 2.82, 25.74], [1.51, 5.02, 25.35], [-5.04, 4.52, 7.09], [1.71, 6.42, 6.76], [-4.2, 2.34, 7.4], [-1.54, 2.99, 7.69], [-2.51, 7.32, 8.03], [-6.37, 6.0, 8.34], [-3.86, 4.52, 9.0], [-2.65, 3.08, 9.21], [-1.18, 1.13, 9.61], [-0.92, 8.2, 10.16], [-1.47, 3.81, 10.44], [-5.28, 5.91, 10.56], [-2.67, 8.57, 11.84], [-4.05, 4.27, 11.92], [-6.93, 6.26, 12.35], [0.86, 6.93, 12.67], [-2.87, 4.96, 13.17], [-1.7, 3.55, 13.41], [-4.25, 2.14, 13.96], [-0.28, 7.1, 14.2], [-4.01, 5.13, 14.7], [-6.6, 5.79, 15.03], [-1.9, 1.42, 15.46], [-5.67, 3.48, 15.53], [-3.08, 6.16, 16.83], [-1.66, 8.23, 16.9], [-2.15, 3.85, 17.33], [-4.74, 4.52, 17.66], [-3.28, 2.55, 18.16], [-2.11, 1.14, 18.4], [-7.06, 6.1, 18.95], [-5.88, 4.69, 19.19], [-4.42, 2.71, 19.69], [-1.82, 3.38, 20.02], [-4.7, 5.38, 20.45], [-0.9, 1.06, 20.52], [-3.49, 3.72, 21.81], [-7.31, 5.87, 21.96], [-2.58, 1.41, 22.31], [-2.39, 8.5, 22.67], [-0.9, 6.49, 23.18], [-4.98, 5.07, 23.32], [-2.28, 3.58, 24.05], [-1.09, 2.15, 24.28], [-2.05, 6.66, 24.64], [0.57, 7.19, 24.92], [-5.21, 3.06, 25.53], [-3.72, 5.05, 25.28], [-7.18, 7.37, 38.04], [-4.62, 7.3, 38.09], [-6.18, 4.99, 37.49], [-3.58, 4.89, 37.25], [-3.51, 7.54, 35.76], [-6.18, 7.72, 35.75], [-2.68, 5.24, 34.91], [-5.29, 5.39, 34.84], [-7.15, 7.47, 33.45], [-4.47, 7.35, 33.38], [-6.22, 5.05, 32.55], [-3.59, 4.86, 32.52], [-3.48, 7.61, 31.05], [-6.21, 7.75, 30.97], [-2.51, 5.27, 30.33], [-5.3, 5.47, 30.19], [-7.15, 7.45, 28.65], [-4.5, 7.41, 28.46], [-6.33, 5.06, 27.92], [-3.6, 4.98, 28.08], [-0.79, 4.19, 38.04], [1.77, 4.11, 38.09], [0.21, 1.81, 37.49], [-9.97, 8.08, 37.25], [-9.9, 10.73, 35.76], [0.21, 4.54, 35.75], [-9.07, 8.43, 34.91], [-11.68, 8.57, 34.84], [-0.76, 4.29, 33.45], [-10.86, 10.54, 33.38], [0.25, 1.85, 32.48], [-9.96, 8.03, 32.42], [-9.87, 10.74, 31.03], [0.27, 4.5, 30.98], [-9.12, 8.39, 30.03], [-11.71, 8.59, 29.93], [-0.75, 4.38, 28.66], [-10.87, 10.56, 28.55], [0.2, 1.82, 27.41], [-10.0, 8.04, 27.62], [-2.59, 8.96, 38.04], [-2.82, 2.52, 38.09], [-1.59, 6.58, 37.49], [1.01, 6.49, 37.25], [-1.72, 2.77, 35.76], [-4.38, 2.95, 35.75], [-0.89, 0.47, 34.91], [-0.69, 6.98, 34.84], [-5.36, 2.7, 33.45], [-2.67, 2.58, 33.38], [-1.58, 6.66, 32.54], [1.03, 6.44, 32.48], [-1.65, 2.81, 31.05], [-4.36, 3.0, 30.97], [-0.81, 0.43, 30.17], [-0.66, 7.11, 30.15], [-5.33, 2.71, 28.64], [-2.63, 2.66, 28.49], [-1.69, 6.67, 27.86], [0.98, 6.65, 27.88], [-8.98, 12.15, 38.04], [-9.21, 5.7, 38.09], [-7.97, 9.77, 37.49], [-5.38, 9.67, 37.25], [-8.11, 5.95, 35.76], [-10.77, 6.13, 35.75], [-7.28, 3.65, 34.91], [-7.08, 10.16, 34.84], [-11.75, 5.88, 33.45], [-9.06, 5.76, 33.38], [-7.99, 9.8, 32.5], [-5.39, 9.62, 32.47], [-8.1, 5.98, 31.04], [-10.8, 6.12, 30.93], [-7.22, 3.63, 30.21], [-7.16, 10.18, 30.04], [-8.98, 12.21, 28.54], [-9.14, 5.82, 28.61], [-8.05, 9.67, 27.6], [-5.4, 9.71, 27.91]], "largest_force_eV_per_A": 0.069}, "run_times": ["structure search with the learned potential PET-MAD and D3 (224 atoms): 512 s on 16 vCPUs (AMD EPYC).", "r²SCAN+rVV10 potentials and edges of a bulk crystal in our DFT code (12 atoms): 7 s on 16 vCPUs (AMD EPYC).", "HSE06 band edges of a bulk crystal in our DFT code (12 atoms): 18 s on 16 vCPUs (Intel Xeon).", "r²SCAN+rVV10 relaxation of a slab in our DFT code, 3 runs (80 to 224 atoms): 141 to 1,540 s each on 16 vCPUs (AMD EPYC).", "r²SCAN+rVV10 single point of a slab in our DFT code (224 atoms): 750 s on 60 vCPUs (AMD EPYC).", "r²SCAN+rVV10 single point of a slab in our DFT code, 2 runs (80 to 144 atoms): 111 to 284 s each on 16 vCPUs (AMD EPYC)."]}